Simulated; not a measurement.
{"film": "amorphous In–Ga–Zn oxide (In:Ga:Zn = 1:2:1)", "defect": "an added O₂ molecule", "series": "O₂ molecules in amorphous In–Ga–Zn oxide (In:Ga:Zn = 1:2:1), from site to site", "method": "Plane-wave PAW DFT in our DFT code, at the one k-point (¼, ¼, ¼) and at the film's own fixed lattice. r²SCAN found the structures, with the middle of a smooth cutoff at 330 eV in the searches and then at 540 eV. HSE06, DD-PBE0 and HISS are single points at those structures, at 510 eV. DD-PBE0 has 1/ε∞ = 0.287 of exact exchange, by the film's calculated ε∞, and HISS is a double range-separated hybrid. An even number of electrons was relaxed without spin, and then tested for a lower magnetic state in r²SCAN, but not in the hybrids. \"HSE06, relaxed\" is no single point, but has each structure converged again in HSE06. At each charge DFT relaxed starting structures about the site. Where a first round of those gave a form of the wanted sort, with an even number of electrons, a learned potential proposed more. The lowest form of that sort was taken, which needn't be the lowest in the cell. Where hops were searched, it then settled, step by step, into any lower minimum that it reaches with its charge kept, either over less than 0.2 eV or, if that minimum is no hop away, by a way no higher than its lowest hop. The film wasn't annealed about it. The two added O stay bonded: as a molecule at 0, a superoxide at −1 and a peroxide at −2. Unlike other even forms, the molecule was relaxed with spin, as a triplet, and has to keep at least 1.4 of its spin of 2 on its own atoms. Two separate added O may lie lower, and so may the charge −4, as two oxide ions. The first starts lay within about 3.5 Å of the chosen O, and were followed wherever they relaxed to. No dispersion correction was added, which would lower a molecule's energy in the film. Its turning and rattling are treated as harmonic vibrations, which is crude in a wide void. A hop moves the defect by over 1.5 Å, or changes which anions are bonded to each other. It keeps its charge all the way, and in r²SCAN has a barrier back of at least 0.15 eV. Ways on which the charge leaves for a band weren't aimed at, and don't count. A hop may only cross the void that it's in, and leaving that can take several times as much, so the lowest doesn't show how mobile it is. It starts beside its cell's widest void, so the barriers to leaving that are probably higher than those between narrower places. Only the triplet's moves to other voids were aimed at, and at most sites only to those in which the molecule has at least 1.6 of its spin. That shuts out narrow voids, and any where it shares its spin with the film's O. A way counts if it keeps 1.4 at every minimum, though it may have less at a saddle. Splitting, or bonding to the film's O as a singlet, may be easier. A hop's barrier is r²SCAN's highest saddle over the start, with no zero-point energy or correction for images. Where it has several, those within 0.1 eV of that one were tested too, and some lower ones, as where its prefactor is large. Its rate adds the waiting time over any of them that lengthens the wait by a quarter or more in some method. An untested one may still be the slowest. A rate is along that one way, and counts no time in any minimum but the start. A hop's end may fall further. A single hop may be undone, so these aren't the activation energies of diffusion. Climbing-image nudged elastic bands (NEBs) ran towards the likeliest neighbouring minima. A saddle was sought at each hump, and any that converged was relaxed down both sides, until saddles, or NEBs with no hump, joined the two ends, or a few rounds had run. The lowest hops found are given, with each sort of end in turn. Rates are from harmonic transition-state theory with quantum modes and no thermal expansion, times Skodje and Truhlar's tunnelling factor for a parabolic barrier. A prefactor is one saddle's rate divided by exp(−barrier/kT), so it includes the zero-point energy, which the barrier leaves out. Every method's rate has r²SCAN's prefactor, in which any other mode within 15 cm⁻¹ of zero counts as 15. The modes are the whole cell's, at the lower cutoff. Structures and charges are r²SCAN's. A way that was still unjoined after a few rounds of NEBs was dropped, unless those put it under every joined hop, in which case more were run. In, Ga and Zn count as bonded to O, F or N within 2.65, 2.35 and 2.5 Å, and to Cl within 0.35 more. Two anions are bonded within 2.1 Å, or 2.3 with Cl. A metal's count of O leaves out an added O₂. Its bond to O is broken or made if it passes that length by 0.15 Å on both sides.", "film's_making": "The film is modelled by 8 cubic, periodic and stoichiometric cells of 171 atoms, with no surface and no hydrogen of their own. A learned potential cooled each from a melt, at 10 K/ps from 1,900 to 700 K, at no pressure. r²SCAN relaxed the cells to zero pressure, though a cube keeps a shear stress of about 1 GPa, and aged them: it put a vacancy (neutral, and +2) or a proton at each O, or a hydride beside each metal atom, relaxed, undid that and relaxed again, and kept any form that was over 0.04 eV lower with no O–O or metal–metal bond. A wider search can still find lower ones. A sputtered or ALD film isn't made so, and its structure may differ.", "known_errors": "At 14 sites of seven such defects in two compositions, r²SCAN's search was repeated with about twice the starts and paths. Two, of F and Cl in an O's place, found lower starts and hadn't ended. Of the others' 14 lowest barriers, eight stayed within 0.05 eV, and six fell, by 3 to 23%, so a lower hop is often missed. Converged again in cells four times as large, in r²SCAN at the lower cutoff, 13 barriers moved by 0.06 eV (root mean square; 4% of their mean), and one of them by about 20%. Another, which moves 26 atoms, didn't converge there. At the same structures, 94 r²SCAN barriers, none of them O₂'s, differed in VASP by 0.05 eV (root mean square; 4% of their mean), and the oxide ion's by 9%. Against the RPA at the same structures, 131 barriers of F, Cl, N₂ and the oxide ion differed by 8% in r²SCAN, 4% in HSE06, 5% in DD-PBE0 and 14% in HISS (root mean squares, over their mean of 1.3 eV). These defects' prefactors weren't tested, and nor was the harmonic approximation.", "lab_check": "We know of no measured barrier or rate that is surely this defect's, so these values are unchecked.", "cell": {"atoms": "In18 Ga36 Zn18 O99", "side_Å": 12.88, "film's_density_g/cm³": 5.66}, "site": "cell 2, site 126, an O that was chosen beside its cell's widest void", "charges": [{"charge": "0", "start": {"it_is": "a triplet O₂ molecule", "bonds": ["O–O at 1.213 Å"], "its_anions": [{"atom": "O", "its_metals_(and_how_many_O_each_has)": "none", "Bader_charge_e": -0.06, "spin": 0.91}, {"atom": "O", "its_metals_(and_how_many_O_each_has)": "none", "Bader_charge_e": -0.07, "spin": 0.91}]}, "other_charges'_lowest_forms,_with_electrons_at_the_conduction_edge": {"−1": {"away_Å": 0.5, "over_this_start,_with_that_move_but_no_barrier_eV": {"r²SCAN": -0.54, "HSE06": -0.76, "DD-PBE0": -1.2, "HISS": -1.17, "HSE06, relaxed": -0.79}}, "−2": {"away_Å": 0.7, "over_this_start,_with_that_move_but_no_barrier_eV": {"r²SCAN": -1.42, "HSE06": -1.72, "DD-PBE0": -2.59, "HISS": -2.53, "HSE06, relaxed": -1.79}}}, "search": "12 relaxations at neighbouring places, 6 NEBs and 2 saddles, some of which may be the same", "hops": "None with a converged saddle, and its charge and spin kept all the way, was found within about 3.5 eV, which doesn't show that there is none.", "notes": ["r²SCAN's search found a way at about 2.58 eV on which its charge or spin doesn't stay in place, and which isn't counted.", "In r²SCAN, HSE06, DD-PBE0, HISS and relaxed HSE06, another charge's lowest form lies under this one, so it may sooner change its charge in a film that has free electrons. Doing so in place may take more."]}], "note_on_the_runs": "A run of rough relaxations has up to four, with the time of all and the steps of the longest.", "run_times": ["rough r²SCAN relaxations of a search, in our DFT code, 3 runs (173 atoms): 2,476 to 3,141 s each on 8 vCPUs (Intel Xeon).", "rough r²SCAN bands, with their saddles and descents, in our DFT code, 6 runs (173 atoms): 614 to 4,752 s each on 8 vCPUs (AMD EPYC 9755)."]}